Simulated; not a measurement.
{"film": "amorphous In–Ga oxide (In:Ga = 2:1)", "defect": "one H in an oxygen vacancy", "series": "Single H atoms in oxygen vacancies in amorphous In–Ga oxide (In:Ga = 2:1), from site to site", "method": "Plane-wave PAW DFT in our DFT code, at the one k-point (¼, ¼, ¼) and at the film's own fixed lattice. r²SCAN found the structures, with the middle of a smooth cutoff at 330 eV in the searches and then at 540 eV. HSE06, DD-PBE0 and HISS are single points at those structures, at 510 eV. DD-PBE0 has 1/ε∞ = 0.259 of exact exchange, by the film's calculated ε∞, and HISS is a double range-separated hybrid. An even number of electrons was relaxed without spin, and then tested for a lower magnetic state in r²SCAN, but in the hybrids only at saddles with a narrow gap. \"HSE06, relaxed\" is no single point, but has each structure converged again in HSE06. At each charge DFT relaxed starting structures about the site, and for a full shell that stayed there a learned potential proposed more. The lowest form at the site was taken, which needn't be the lowest in the cell. Where hops were searched, it then settled, step by step, into any lower minimum that it reaches with its electrons kept, either over less than 0.2 eV or, if that minimum is no hop away, by a way no higher than its lowest hop. Values are for the settled form unless they say otherwise. Only forms with the H on metal were searched, and a hydroxyl beside trapped electrons may lie lower. Further electrons count as the defect's if a metal within 4.2 Å of the H has a good share of them, so their trap may be a new bond beside it. Some starts at −1 moved metals or an O by 1 to 3 Å to make room for one, and how fast such a form arises is unknown. The learned potential followed up only the first round of those starts, and only where that gave a new or lower form. A hop moves an O or H by over 1.5 Å to another site, or changes what an H is bonded to. It keeps any trapped electrons at every minimum and saddle on its way, and in r²SCAN has a barrier back of at least 0.15 eV. Its barrier is r²SCAN's highest saddle over the start, with no zero-point energy or correction for images. Where it has several, those within 0.1 eV of that one were tested too, and some lower ones, as where its prefactor is large. Its rate adds the waiting time over any of them that lengthens the wait by a quarter or more in some method. An untested one may still be the slowest. A rate is along that one way, and counts no time in any minimum but the start. A hop's end may fall further. A single hop may be undone, so these aren't the activation energies of diffusion. Climbing-image nudged elastic bands (NEBs) ran towards the likeliest neighbouring minima. A saddle was sought at each hump, and any that converged was relaxed down both sides, until saddles, or NEBs with no hump, joined the two ends, or a few rounds had run. The lowest hops found are given, with each sort of end in turn. Rates are from harmonic transition-state theory with quantum modes and no thermal expansion, times Skodje and Truhlar's tunnelling factor for a parabolic barrier. A prefactor is one saddle's rate divided by exp(−barrier/kT), so it includes the zero-point energy, which the barrier leaves out. Every method's rate has r²SCAN's prefactor, in which any other mode within 15 cm⁻¹ of zero counts as 15. The modes are the whole cell's, at the lower cutoff. Structures and charges are r²SCAN's. In, Ga and Zn count as bonded to O within 2.65, 2.35 and 2.5 Å, and to H within 2.45, 2.2 and 2.25. A bond to O is broken or made if it passes that by 0.15 Å on both sides. Coordinates are in Å from the O, the vacant site, the H or the middle of two H.", "film's_making": "The film is modelled by 8 cubic, periodic and stoichiometric cells of 180 atoms, with no surface and no hydrogen of their own. A learned potential cooled each from a melt, at 10 K/ps from 1,900 to 700 K, at no pressure. r²SCAN relaxed the cells to zero pressure, though a cube keeps a shear stress of about 1 GPa, and aged them: it put a vacancy (neutral, and +2) or a proton at each O, or a hydride beside each metal atom, relaxed, undid that and relaxed again, and kept any form that was over 0.04 eV lower with no O–O or metal–metal bond. A wider search can still find lower ones. A sputtered or ALD film isn't made so, and its structure may differ.", "known_errors": "At 34 sites r²SCAN's search was repeated with twice the effort and another seed. Of their 50 lowest barriers, 37 stayed within 0.05 eV. The rest moved by a median of 24%, and three several-fold, mostly as the defect began in another form. At the full cutoff and with opposite finite differences, 12 hops' r²SCAN prefactors moved by 0.08 of a decade (root mean square; 20%), but the harmonic approximation itself wasn't tested. Converged again in cells eight times as large, in r²SCAN at the lower cutoff, 61 barriers moved by 0.10 eV (root mean square; 12% of their mean), and most where the defect rearranges the film widely. Nine more had saddles whose filled level lay over r²SCAN's conduction edge or within 0.3 eV of it, and at least four of those ionised. Even with their electrons kept at the defect, the nine fell by 25% on average (17% in HSE06 at those structures), and two by over 75%. At the same structures, 31 r²SCAN barriers differed in VASP by 0.05 eV (root mean square; 6%). Against the RPA at the same structures, 36 barriers of defects with H were on average 12% lower in r²SCAN, and 7 to 8% in HSE06 and DD-PBE0, while HISS's scattered by 12%. For 24 of bare vacancies, the root mean square difference was 5% in HSE06 and DD-PBE0, 10% in r²SCAN and 14% in HISS.", "lab_check": "We found no measured barrier or rate that is known to be this defect's, so these values are unchecked. Models of films' anneals and transistors' drift that were built on like calculations have missed their tests against measurements.", "cell": {"atoms": "In48 Ga24 O108", "side_Å": 13.2, "film's_density_g/cm³": 6.44}, "site": "cell 5, site 131 (In3Ga), an O that was chosen at random, apart from its cell's others", "charges": [{"charge": "+1", "start": {"vacant_O_site_in_the_perfect_film": {"its_metals_(and_how_many_O_each_has)": "Ga at 1.98 Å (5 O), In at 2.11 Å (6 O), In at 2.16 Å (6 O), In at 2.19 Å (6 O)", "Bader_charge_e": -1.3, "electron's_potential_energy_over_the_mean_at_O_eV": -0.13}, "hydrogen_is": "H on metal", "hydrogen": [{"nearest_O_Å": 2.531, "its_metals": "In at 1.89 Å (5 O), In at 2.02 Å (5 O), In at 2.18 Å (5 O)", "Bader_charge_e": -0.49}]}, "search": "36 relaxations at neighbouring places, 20 NEBs and 32 saddles", "ionising": "It can give electrons to the conduction band, as it becomes a hydroxyl. In r²SCAN the lowest such way found has its top 1.26 eV over the start. That is only an upper bound, and has no rate, since the band lies well over its true edge at this k-point. That way is lower than any hop that was found at this charge, so in r²SCAN it would probably ionise first.", "hops": [{"hop": "from H on metal to a hydroxyl", "saddles_on_the_way": 1, "H_moves_Å": [2.62], "film's_change": {"furthest_move": "In by 0.38 Å", "bonds_broken": "1 In–O", "bonds_made": "1 In–O"}, "saddle": {"its_unstable_mode_moves_most": "H", "hydrogen": [{"nearest_O_Å": 1.384, "next_O_Å": 2.43, "between_those_O_Å": 2.68, "nearest_O's_metals": "Ga at 2.00 Å (5 O), In at 2.06 Å (5 O), In at 2.19 Å (5 O)", "its_metals": "In at 2.07 Å (5 O), In at 2.19 Å (5 O), In at 2.40 Å (5 O)", "Bader_charge_e": -0.04}], "atoms_within_3.5_Å_of_the_moving_H_xyz": "H 0.00 0.00 0.00; O 0.55 -1.10 -0.64; In -1.87 0.45 0.76; In 0.48 0.35 -2.11; In 0.70 2.14 0.85; O -0.69 -1.62 1.68; Ga -0.79 -2.43 0.02; O 1.94 1.46 -0.92; O -2.28 -1.36 -0.63; O 2.00 0.60 1.86; O -0.65 1.28 2.41; In 0.57 -0.42 3.03; O -0.91 1.76 -2.49", "imaginary_wavenumber_cm⁻¹": 1378}, "end": {"hydrogen_is": "a hydroxyl", "hydrogen": [{"nearest_O_Å": 0.976, "next_O_Å": 2.17, "between_those_O_Å": 3.13, "nearest_O's_metals": "In at 2.10 Å (5 O), Ga at 2.12 Å (5 O), In at 2.18 Å (6 O)", "Bader_charge_e": 0.6}], "trapped_electrons": {"of_the_highest_filled_level": "In with 5 O has 16% (and gains 0.52 e), In with 5 O has 12% (and gains 0.40 e), In with 5 O has 4% (and gains 0.13 e)", "closest_of_those_metals": "In–In at 2.97 Å, against 3.24 in the perfect film"}}, "end_over_the_start_eV": {"r²SCAN": 0.14, "HSE06": 0.2, "DD-PBE0": 0.24, "HISS": 0.53, "HSE06, relaxed": 0.18}, "barrier_eV": {"r²SCAN": 1.35, "HSE06": 1.5, "DD-PBE0": 1.54, "HISS": 1.89, "HSE06, relaxed": 1.47}, "barrier's_range_across_methods": {"eV": 0.54, "percent_of_their_mean": 35}, "repeats": [{"method": "Exact exchange with RPA correlation in our DFT code, on r²SCAN's orbitals, with a screening cutoff of 200 eV and at the same k-point and structures. The program warns of so coarse a mesh, but in one InGaZnO₄ cell a 2×2×2 one moved a level and two barriers by under 0.01 eV (about 1% of a barrier).", "barrier_eV": 1.63}], "zero-point_change_eV": -0.11, "rates": {"100 °C": {"prefactor_THz": 1200.0, "log10_of_the_rate_per_second": {"r²SCAN": -3.2, "HSE06": -5.2, "DD-PBE0": -5.7, "HISS": -10.5, "HSE06, relaxed": -4.8}, "range_in_decades": 7.3, "H's_rate_over_D's": 4.9}, "250 °C": {"prefactor_THz": 240.0, "log10_of_the_rate_per_second": {"r²SCAN": 1.4, "HSE06": -0.1, "DD-PBE0": -0.4, "HISS": -3.9, "HSE06, relaxed": 0.2}, "range_in_decades": 5.2, "H's_rate_over_D's": 2.3}, "400 °C": {"prefactor_THz": 140.0, "log10_of_the_rate_per_second": {"r²SCAN": 4.0, "HSE06": 2.9, "DD-PBE0": 2.6, "HISS": 0.0, "HSE06, relaxed": 3.1}, "range_in_decades": 4.0, "H's_rate_over_D's": 1.8}}}, {"hop": "from H on metal to a hydroxyl", "saddles_on_the_way": 1, "H_moves_Å": [2.63], "film's_change": {"furthest_move": "O by 0.25 Å"}, "saddle": {"its_unstable_mode_moves_most": "H", "hydrogen": [{"nearest_O_Å": 1.562, "its_metals": "In at 1.94 Å (5 O), In at 2.19 Å (5 O)", "Bader_charge_e": -0.06}], "atoms_within_3.5_Å_of_the_moving_H_xyz": "H 0.00 0.00 0.00; O -0.58 1.05 1.01; In 1.90 -0.36 0.09; In -0.72 -2.06 0.11; O 0.49 -1.39 1.78; O 1.21 1.57 -1.22; O -2.29 -0.75 -0.51; Ga -2.44 0.76 0.75; Ga 0.22 0.92 -2.65; In 0.32 2.89 0.42; In -0.42 0.03 3.07; O -2.43 -0.49 2.30; O 0.34 -0.75 -3.28; O 3.06 0.89 1.26", "imaginary_wavenumber_cm⁻¹": 1278}, "end": {"hydrogen_is": "a hydroxyl", "hydrogen": [{"nearest_O_Å": 0.97, "next_O_Å": 2.06, "between_those_O_Å": 2.73, "nearest_O's_metals": "Ga at 1.99 Å (5 O), In at 2.17 Å (6 O), In at 2.36 Å (6 O)", "Bader_charge_e": 0.56}], "trapped_electrons": {"of_the_highest_filled_level": "In with 5 O has 13% (and gains 0.45 e), In with 5 O has 10% (and gains 0.38 e), In with 5 O has 4% (and gains 0.14 e)", "closest_of_those_metals": "In–In at 3.15 Å, against 3.24 in the perfect film"}}, "end_over_the_start_eV": {"r²SCAN": 0.23, "HSE06": 0.31, "DD-PBE0": 0.37, "HISS": 0.75, "HSE06, relaxed": 0.27}, "barrier_eV": {"r²SCAN": 1.68, "HSE06": 1.78, "DD-PBE0": 1.81, "HISS": 2.12, "HSE06, relaxed": 1.77}, "barrier's_range_across_methods": {"eV": 0.44, "percent_of_their_mean": 24}, "zero-point_change_eV": -0.09, "rates": {"100 °C": {"prefactor_THz": 1500.0, "log10_of_the_rate_per_second": {"r²SCAN": -7.5, "HSE06": -8.9, "DD-PBE0": -9.3, "HISS": -13.4, "HSE06, relaxed": -8.8}, "range_in_decades": 5.9, "H's_rate_over_D's": 3.8}, "250 °C": {"prefactor_THz": 460.0, "log10_of_the_rate_per_second": {"r²SCAN": -1.5, "HSE06": -2.5, "DD-PBE0": -2.8, "HISS": -5.7, "HSE06, relaxed": -2.4}, "range_in_decades": 4.2, "H's_rate_over_D's": 2.1}, "400 °C": {"prefactor_THz": 300.0, "log10_of_the_rate_per_second": {"r²SCAN": 1.9, "HSE06": 1.2, "DD-PBE0": 0.9, "HISS": -1.4, "HSE06, relaxed": 1.2}, "range_in_decades": 3.3, "H's_rate_over_D's": 1.8}}, "notes": ["At the end, in r²SCAN, the highest filled level lies over the conduction edge or within 0.3 eV of it, so in a larger cell the band may take its electrons."]}, {"hop": "H moves among the metals", "saddles_on_the_way": 1, "H_moves_Å": [4.48], "film's_change": {"furthest_move": "Ga by 0.92 Å", "move_over_0.5_Å": "1 Ga", "bonds_broken": "1 Ga–O"}, "saddle": {"its_unstable_mode_moves_most": "H", "hydrogen": [{"nearest_O_Å": 2.173, "its_metals": "In at 1.71 Å (4 O)", "Bader_charge_e": -0.28}], "atoms_within_3.5_Å_of_the_moving_H_xyz": "H 0.00 0.00 0.00; In -1.21 -0.23 1.19; O 0.65 -1.70 -1.18; O -2.07 1.33 -0.37; Ga 1.60 -0.31 -1.91; O 0.74 1.24 -2.31; O -0.20 0.85 2.69; O 0.06 -2.07 1.99; In 1.63 -2.41 0.59; O 2.36 -0.74 1.76; In -0.76 2.69 -1.58; In -1.17 -2.43 -1.99; O 0.89 3.21 0.58; Ga 0.42 2.54 2.32; Ga -2.89 0.61 -1.83", "imaginary_wavenumber_cm⁻¹": 156}, "end": {"hydrogen_is": "H on metal", "hydrogen": [{"nearest_O_Å": 2.496, "its_metals": "Ga at 1.57 Å (3 O)", "Bader_charge_e": -0.43}]}, "end_over_the_start_eV": {"r²SCAN": 1.25, "HSE06": 1.32, "DD-PBE0": 1.33, "HISS": 1.47, "HSE06, relaxed": 1.31}, "barrier_eV": {"r²SCAN": 2.3, "HSE06": 2.3, "DD-PBE0": 2.31, "HISS": 2.42, "HSE06, relaxed": 2.29}, "barrier's_range_across_methods": {"eV": 0.13, "percent_of_their_mean": 6}, "zero-point_change_eV": -0.02, "rates": {"100 °C": {"prefactor_THz": 46.0, "log10_of_the_rate_per_second": {"r²SCAN": -17.4, "HSE06": -17.4, "DD-PBE0": -17.5, "HISS": -19.0, "HSE06, relaxed": -17.3}, "range_in_decades": 1.7, "H's_rate_over_D's": 1.2}, "250 °C": {"prefactor_THz": 48.0, "log10_of_the_rate_per_second": {"r²SCAN": -8.4, "HSE06": -8.5, "DD-PBE0": -8.5, "HISS": -9.6, "HSE06, relaxed": -8.4}, "range_in_decades": 1.2, "H's_rate_over_D's": 1.1}, "400 °C": {"prefactor_THz": 50.0, "log10_of_the_rate_per_second": {"r²SCAN": -3.5, "HSE06": -3.5, "DD-PBE0": -3.6, "HISS": -4.4, "HSE06, relaxed": -3.5}, "range_in_decades": 1.0, "H's_rate_over_D's": 1.1}}}]}], "note_on_the_runs": "A run of rough relaxations has up to four, with the time of all and the steps of the longest.", "run_times": ["rough r²SCAN relaxations of a search, in our DFT code, 9 runs (180 atoms): 318 to 666 s each on 8 vCPUs (AMD EPYC, Intel Xeon).", "rough r²SCAN bands, with their saddles and descents, in our DFT code, 20 runs (180 atoms): 436 to 2,136 s each on 8 vCPUs (AMD EPYC).", "r²SCAN saddle search and single point, in our DFT code, 4 runs (180 atoms): 245 to 429 s each on 8 vCPUs (AMD EPYC).", "single points in HSE06, DD-PBE0, HISS, with the search for lower states, in our DFT code, 5 runs (180 atoms): 42 to 100 s each on one H200.", "HSE06 saddle search and single point, in our DFT code, 3 runs (180 atoms): 35 to 45 s each on one H200.", "r²SCAN relaxation and single point, in our DFT code, 3 runs (180 atoms): 217 to 235 s each on 8 vCPUs (AMD EPYC).", "HSE06 relaxation and single point, in our DFT code, 3 runs (180 atoms): 21 to 25 s each on one H200.", "the whole cell's rough r²SCAN force constants, by finite differences, in our DFT code, 4 runs (180 atoms): 200 to 209 s each on one H200.", "single points in HSE06, DD-PBE0, HISS, with the search for lower states, in our DFT code (180 atoms): 42 s on one H100.", "single point with r²SCAN, then the RPA, in our DFT code, 2 runs (180 atoms): 102 to 104 s each on one H200."]}